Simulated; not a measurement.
{"formula": "Ti6SiTe2", "space_group": "P-62m", "property": "magnetic ground state among collinear orders", "method": {"name": "r²SCAN", "program": "dft", "known_error": "On metals with no moment on V to Ni or in an f shell in our tests, it told rightly whether a magnet has a net moment or is an antiferromagnet in 4 of 7, gave moments to 7 of 18 that have no magnetic order, and made weak magnets' moments several times too large. Its competing phases and elements may have used one too. Put on one zero, their energies agreed within 0.13 meV per atom in nine of ten, but about one magnetic run in fifty ended in another state."}, "notes": ["The moments are spins alone, and a site's is that within a sphere whose radius is about 0.4 of its atom's shortest bond.", "A label such as Ti1 counts that element's sites, in the structure's order.", "The values with spin–orbit coupling rest on a further run, with no atom moved and the spins started along c. All the others leave it out.", "The polarisation is averaged over about 0.1 eV."], "caution": "Some of these results are doubtful; see the notes after them.", "values": {"magnetic_order": "ferromagnetic", "kind_of_order_is_decided_in_this_method": true, "net_moment_μB_per_formula_unit": 2.42, "magnetisation_T": 0.18, "site_moments_μB": {"Ti1": 0.27, "Ti2": 0.33}, "spin_polarisation_at_fermi_level_percent": 48, "with_spin_orbit": {"sizes_of_spin_moments_μB": {"Ti": 0.31}, "net_spin_moment_μB_per_formula_unit": 2.48}, "without_it_on_the_same_k_points": {"sizes_of_spin_moments_μB": {"Ti": 0.31}, "net_spin_moment_μB_per_formula_unit": 2.49}, "list_of_orders": [{"order": "parallel spins", "energy_meV_per_magnetic_atom": 0}, {"order": "spins opposed in none of the Ti1–Ti1 pairs at 3.67 Å, 2/3 at 3.86 Å, all of the Ti1–Ti2 pairs at 5.31 Å and 2/3 of the Ti1–Ti1 pairs at 5.32 Å (0.2 μB on only 2/3 of the Ti)", "energy_meV_per_magnetic_atom": 16.9}, {"order": "spins opposed in all of the Ti1–Ti1 pairs at 3.67 Å, none at 3.86 Å and all at 5.32 Å (0.2 μB on only half of the Ti)", "energy_meV_per_magnetic_atom": 17.7}]}, "structure": {"cell": {"a": 7.101, "c": 3.668}, "sites": [["Ti", "3f", 0.3776, 0, 0], ["Ti", "3g", 0.7606, 0, 0.5], ["Si", "1a", 0, 0, 0], ["Te", "2d", "1/3", "2/3", 0.5]], "relaxed_in": "r²SCAN", "starting_structure": "a guess, made by putting other elements into another crystal's structure, and relaxing or resizing it with learned potentials"}, "ground_state": {"method": "r²SCAN", "program": "dft", "energy_above_hull_meV_per_atom": 33}, "notes_on_the_results": {"notes": ["By their coarse meshes of k-points, the list's energies can be several meV off.", "The pairs that Te bridges at over 140° are Ti–Te–Ti at 5.31 Å (140°). DFT often gives a metal weak moments that the real one lacks, so this one's may not be real.", "This is the lowest state found from seven collinear starts. The list's distances and energies, per Ti, are from rougher runs with fewer k-points, on the structure relaxed from parallel spins. With the two compared states relaxed and with the full k-points, the best other state, which has no moments, lies 12.3 meV per Ti higher. The list leaves out the state without moments, which lies at +18.1."]}}